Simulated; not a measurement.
{"property": "nucleation of a metal on a surface: a small cluster, flat against heaped", "metal": "Pd", "atoms": 6, "substrate": "TiN(111), with a full layer of F in the places of the next N", "series": ["Pd clusters on TiN(111), with a full layer of F in the places of the next N, by the number of atoms", "Clusters of 6 atoms on TiN(111), with a full layer of F in the places of the next N, by the metal", "Clusters of 6 Pd atoms, by the substrate"], "slab": "The slab was cut from the bulk crystal, with 7 atomic layers, of which 4 are Ti. The lowest 3 are held at the bulk's places. A held layer of O covers its back. Its cell has 108 atoms. The full, ordered layer is an idealised ending.", "method": "Plane-wave PAW DFT, with a dipole correction, a 3×3 k-mesh and 0.15 eV of Gaussian smearing, from which the energies are extrapolated to none. r²SCAN+rVV10 (cutoff 570 eV) chose the structures. RPBE (510 eV) and PBEsol (510 eV) relaxed those again wherever they give a value, with no wider search. All are on r²SCAN+rVV10's lattice. In the DFT code each final energy had a search for lower electronic states with collinear spins, which doesn't try every magnetic order. There is no spin–orbit, zero-point or thermal term, and no vibrations were calculated. The free atom is in each method's lowest state, which needn't be the real atom's.", "search": "The learned potentials PET-MAD-S v1.6.0 and PET-OMat-S v1.0.0 (with D3) and a third one relaxed 506 random, grown and altered starts, and any that split or came within 4.3 Å of its periodic image was dropped. r²SCAN+rVV10 at 450 eV on a 2×2 k-mesh shifted off Γ began to relax 25 of their low structures, and went on with 13, of which 5 had the full settings. A potential also chose some of the relaxations' steps, but every structure here ends on DFT's own forces (at most 0.06 eV/Å, or 0.08 in the other relaxed methods).", "definitions": "A cluster is heaped if an atom sits on top of others, or stands over 1.2 Å above one and clearly further from the slab, so an upright one counts. Any other is called flat, and can be tilted, puckered or even three-dimensional. Either may be a saddle. One under which a bond of the slab has parted counts apart, as reacted. Reactions, alloying and defects weren't searched for. But for their difference, the energies are of the lower of flat and heaped, and a positive binding is a gain.", "known_errors": "This method missed our own marks against measurements. In r²SCAN+rVV10, dimers' binding on metals had a median error of 47% (0.09 eV; always guessing the measured median gives 34%), too strong in 6 of 14, with the right sign in 10 of 11 changes over 0.1 eV. Lone atoms' binding, nearly all on metals, had a median error of 26% (0.53 eV; always guessing the measured median gives 15%), too strong in 21 of 26, with the right sign in 48 of 62 changes over 0.1 eV. Whether the flat cluster of six is the lower gave the observed wetting in 50 of 59 pairs, and wrongly said 'wets' in 9 and 'does not wet' in 0, while guessing that metals alone are wetted gets 50. No nitride, silica or passivated face was among these. A search of twice the effort from another seed, on 25 random pairs of this sort, ended over 0.1 eV lower for 8 of 129 structures and as much higher for 1 (by at most 1.2 eV, or 11% of that one's binding against free atoms). It found 6 forms that the first hadn't, and missed 3. With a denser mesh (and a metal one layer thicker) or a wider sheet, the binding per atom of 12 clusters of four against free atoms moved by at most 0.09 eV (2%). Heaped less flat moved by at most 0.11 eV (10% of its mean size), but for one case whose new search missed the lowest heap, by 2.0 eV.", "doubts": ["Bulk Pd is magnetic in r²SCAN+rVV10 and RPBE, which the real metal isn't.", "Some of these results are doubtful; see the notes after them."], "energies_eV": {"binding per atom, against lone adatoms": {"r²SCAN+rVV10": 1.24, "PBEsol": 1.33}, "binding of the last atom, against a lone adatom": {"r²SCAN+rVV10": 1.87, "PBEsol": 2.31}, "energy per atom over the bulk metal": {"r²SCAN+rVV10": 2.1, "RPBE": 1.45, "PBEsol": 2.13}, "binding per atom, against free atoms": {"r²SCAN+rVV10": 2.34, "RPBE": 1.64, "PBEsol": 2.32}, "binding against two clusters, of 4 and 2 atoms": {"r²SCAN+rVV10": 3.55, "RPBE": 3.01, "PBEsol": 4.22}, "binding against two clusters, of 3 and 3 atoms": {"r²SCAN+rVV10": 3.76, "RPBE": 3.47}}, "agreement_on_the_sign": {"binding per atom, against lone adatoms": "all 2 methods agree"}, "forms_not_found": {"flat": "Of the flat structures that r²SCAN+rVV10 followed, 9 became heaped and 1 came too near its periodic image."}, "reacted_over_the_lowest_intact_in_r²SCAN+rVV10_eV": -0.21, "structures_in_r²SCAN+rVV10": {"surface_cell_ang": [[10.35, 0.0], [-5.17, 8.96]], "heaped": {"shape": "three-dimensional", "raised_atoms": 3, "distances_between_neighbours_ang": [2.56, 2.56, 2.56, 2.61, 2.63, 2.63, 2.64, 2.64, 2.65, 2.65, 2.66, 2.66], "each_atom's_nearest_in_the_slab_ang": ["F 4.87", "F 2.43", "F 2.60", "F 2.43", "F 4.86", "F 4.69"], "heights_over_the_clean_slab's_highest_atom_but_H_ang": [4.58, 2.38, 2.5, 2.38, 4.58, 4.48], "largest_move_of_a_slab_atom_but_H_ang": 0.08, "bader_charge_e": 0.3, "atoms'_Hirshfeld_moments_muB": [0.4, 0.5, 0.3, 0.5, 0.4, 0.2], "moment_of_the_cell_muB": 2.2, "work_function_eV": 3.9, "binding_within_the_cluster_lifted_off_and_frozen_eV": 13.1, "binding_of_that_frozen_cluster_to_the_slab_eV": 0.96, "distance_to_its_periodic_image_ang": 7.3, "atoms_from_its_middle_ang": ["Pd 0.65 -1.28 1.10", "Pd -0.65 -1.30 -1.10", "Pd 1.65 0.00 -0.98", "Pd -0.65 1.30 -1.10", "Pd 0.65 1.28 1.10", "Pd -1.64 0.00 0.99"], "nearest_slab_atoms_ang": ["F -1.33 1.54 -3.43", "F -1.33 -1.53 -3.43", "F 1.29 0.00 -3.55"]}, "reacted": {"shape": "three-dimensional", "distances_between_neighbours_ang": [2.59, 2.59, 2.59, 2.6, 2.61, 2.61, 2.62, 2.63, 2.63, 2.63, 2.7, 2.7], "each_atom's_nearest_in_the_slab_ang": ["F 4.89", "F 3.82", "F 3.79", "F 2.42", "F 2.10", "F 2.42"], "heights_over_the_clean_slab's_highest_atom_but_H_ang": [4.56, 3.55, 3.57, 2.34, 1.22, 2.35], "slab_bonds_parted": {"F–Ti": 1}, "largest_move_of_a_slab_atom_but_H_ang": 1.23, "bader_charge_e": 0.1, "atoms'_Hirshfeld_moments_muB": [0.3, 0.3, 0.3, 0.3, 0.0, 0.3], "moment_of_the_cell_muB": 1.5, "work_function_eV": 4.0, "distance_to_its_periodic_image_ang": 7.0, "atoms_from_its_middle_ang": ["Pd -0.86 -0.02 1.63", "Pd 1.13 1.34 0.62", "Pd 1.21 -1.25 0.64", "Pd -1.20 1.26 -0.59", "Pd 0.83 0.02 -1.71", "Pd -1.12 -1.35 -0.58"], "nearest_slab_atoms_ang": ["F 2.74 0.01 -2.59", "F -1.19 1.65 -2.98", "F -1.18 -1.62 -2.98", "Ti -0.10 0.02 -4.05", "Ti 2.37 1.41 -4.05", "Ti 2.37 -1.38 -4.05", "F 1.59 3.06 -2.90", "F 1.59 -3.03 -2.90"]}}, "lone_adatom": {"binding_against_the_free_atom_eV": {"r²SCAN+rVV10": 1.11, "PBEsol": 0.99}, "in_r²SCAN+rVV10": {"each_atom's_nearest_in_the_slab_ang": ["F 2.17, F 2.17, Ti 2.42"], "heights_over_the_clean_slab's_highest_atom_but_H_ang": [0.89], "largest_move_of_a_slab_atom_but_H_ang": 0.78, "bader_charge_e": 0.14, "atoms'_Hirshfeld_moments_muB": [0.0], "moment_of_the_cell_muB": 0.0, "work_function_eV": 4.0}}, "free_atom's_unpaired_electrons": {"r²SCAN+rVV10": 0.0, "RPBE": 0.0, "PBEsol": 0.0}, "bulk_metal_cohesive_energy_eV": {"r²SCAN+rVV10": 4.44, "RPBE": 3.09, "PBEsol": 4.44}, "clean_slab_in_r²SCAN+rVV10": {"work_function_eV": 4.28}, "other_runs": "Those of the lone adatom, the clean slab and the other references are in this pair's record of two atoms, and each smaller cluster's in its own.", "notes_on_the_results": {"doubts": ["With 2, 3, 4, 5 and 6 Pd a reacted structure lies lower in r²SCAN+rVV10, so the intact ones that the energies use are only metastable.", "The program questioned the state or energy of the heaped cluster in PBEsol (unconfirmed_state)."]}, "run_times": ["relaxations with a learned potential, and not DFT, 4 runs (114 atoms): 1 to 50 s each on one shared H100.", "search for a cluster's structures on the learned potential PET-MAD-S v1.6.0 (114 atoms): 682 s on 8 vCPUs (AMD EPYC).", "search for a cluster's structures on the learned potential PET-OMat-S v1.0.0 (114 atoms): 382 s on 8 vCPUs (Intel Xeon).", "r²SCAN+rVV10 points of a first look at a cluster (first steps chosen on PET-MAD-S v1.6.0, corrected to them), in the DFT code, 7 runs (114 atoms): 19 to 22 s each on one H100.", "r²SCAN+rVV10 points of a first look at a cluster (first steps chosen on PET-OMat-S v1.0.0, corrected to them), in the DFT code, 15 runs (114 atoms): 18 to 22 s each on one H100.", "r²SCAN+rVV10 points of a first look at a cluster, in the DFT code, 3 runs (114 atoms): 11 to 13 s each on one H100.", "r²SCAN+rVV10 points that relax a cluster (first steps chosen on PET-MAD-S v1.6.0, corrected to them), in the DFT code, 4 runs (114 atoms): 19 to 46 s each on one H100.", "r²SCAN+rVV10 points that relax a cluster (first steps chosen on PET-OMat-S v1.0.0, corrected to them), in the DFT code, 6 runs (114 atoms): 41 to 71 s each on one H100.", "r²SCAN+rVV10 points that relax a cluster, with the search for lower states (first steps chosen on PET-OMat-S v1.0.0, corrected to them), in the DFT code, 2 runs (114 atoms): 115 to 116 s each on one H100.", "r²SCAN+rVV10 points that relax a cluster, with the search for lower states, in the DFT code, 3 runs (114 atoms): 148 to 272 s each on one H100.", "r²SCAN+rVV10 points that relax a cluster, with the search for lower states (first steps chosen on PET-MAD-S v1.6.0, corrected to them), in the DFT code, 2 runs (114 atoms): 194 to 196 s each on one H100.", "RPBE points that relax a cluster, with the search for lower states (first steps chosen on PET-MAD-S v1.6.0, corrected to them), in the DFT code (114 atoms): 93 s on one H100.", "PBEsol points that relax a cluster, with the search for lower states (first steps chosen on PET-MAD-S v1.6.0, corrected to them), in the DFT code (114 atoms): 80 s on one H100.", "r²SCAN+rVV10 single points of a cluster lifted off its slab, with the search for lower states, in the DFT code (6 atoms): 14 s on one H100."]}